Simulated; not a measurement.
{"property": "nucleation of a metal on a surface: a small cluster, flat against heaped", "metal": "In", "atoms": 3, "substrate": "bare TiN(100)", "series": ["In clusters on bare TiN(100), by the number of atoms", "Clusters of 3 atoms on bare TiN(100), by the metal", "Clusters of 3 In atoms, by the substrate"], "slab": "The slab was cut from the bulk crystal, with 4 atomic layers. The lowest 2 are held at the bulk's places. Its cell has 104 atoms. ", "method": "Plane-wave PAW DFT, with a dipole correction, a 3×3 k-mesh and 0.15 eV of Gaussian smearing, from which the energies are extrapolated to none. r²SCAN+rVV10 (cutoff 510 eV) chose the structures. RPBE (510 eV) and PBEsol (510 eV) relaxed those again wherever they give a value, with no wider search. All are on r²SCAN+rVV10's lattice. In the DFT code each final energy had a search for lower electronic states with collinear spins, which doesn't try every magnetic order. There is no spin–orbit, zero-point or thermal term, and no vibrations were calculated. The free atom is in each method's lowest state, which needn't be the real atom's.", "search": "The learned potentials PET-MAD-S v1.6.0 and PET-OMat-S v1.0.0 (with D3) and a third one relaxed 370 random, grown and altered starts, and any that split or came within 4.3 Å of its periodic image was dropped. r²SCAN+rVV10 at 450 eV on a 2×2 k-mesh shifted off Γ began to relax 9 of their low structures, and went on with 4, of which 3 had the full settings. A potential also chose some of the relaxations' steps, but every structure here ends on DFT's own forces (at most 0.06 eV/Å, or 0.08 in the other relaxed methods).", "definitions": "A cluster is heaped if an atom sits on top of others, or stands over 1.2 Å above one and clearly further from the slab, so an upright one counts. Any other is called flat, and can be tilted, puckered or even three-dimensional. Either may be a saddle. One under which a bond of the slab has parted counts apart, as reacted. Reactions, alloying and defects weren't searched for. But for their difference, the energies are of the lower of flat and heaped, and a positive binding is a gain.", "known_errors": "This method missed our own marks against measurements. In r²SCAN+rVV10, dimers' binding on metals had a median error of 47% (0.09 eV; always guessing the measured median gives 34%), too strong in 6 of 14, with the right sign in 10 of 11 changes over 0.1 eV. Lone atoms' binding, nearly all on metals, had a median error of 26% (0.53 eV; always guessing the measured median gives 15%), too strong in 21 of 26, with the right sign in 48 of 62 changes over 0.1 eV. Whether the flat cluster of six is the lower gave the observed wetting in 50 of 59 pairs, and wrongly said 'wets' in 9 and 'does not wet' in 0, while guessing that metals alone are wetted gets 50. No nitride, silica or passivated face was among these. A search of twice the effort from another seed, on 25 random pairs of this sort, ended over 0.1 eV lower for 8 of 129 structures and as much higher for 1 (by at most 1.2 eV, or 11% of that one's binding against free atoms). It found 6 forms that the first hadn't, and missed 3. With a denser mesh (and a metal one layer thicker) or a wider sheet, the binding per atom of 12 clusters of four against free atoms moved by at most 0.09 eV (2%). Heaped less flat moved by at most 0.11 eV (10% of its mean size), but for one case whose new search missed the lowest heap, by 2.0 eV.", "doubts": ["Some of these results are doubtful; see the notes after them."], "energies_eV": {"heaped less flat, for the whole cluster (positive if flat is lower)": {"r²SCAN+rVV10": 0.91, "RPBE": 0.53, "PBEsol": 0.78}, "binding per atom, against lone adatoms": {"r²SCAN+rVV10": 0.48, "RPBE": 0.43, "PBEsol": 0.49}, "binding of the last atom, against a lone adatom": {"r²SCAN+rVV10": 0.62, "RPBE": 0.59, "PBEsol": 0.67}, "binding per atom, against free atoms": {"r²SCAN+rVV10": 2.4, "RPBE": 1.56, "PBEsol": 2.36}}, "agreement_on_the_sign": {"heaped less flat, for the whole cluster (positive if flat is lower)": "all 3 methods agree", "binding per atom, against lone adatoms": "all 3 methods agree"}, "structures_in_r²SCAN+rVV10": {"surface_cell_ang": [[10.77, 0.0], [0.0, 10.77]], "flat": {"shape": "planar", "raised_atoms": 0, "distances_between_neighbours_ang": [3.06, 3.06], "each_atom's_nearest_in_the_slab_ang": ["N 2.36", "N 2.36", "N 2.35"], "heights_over_the_clean_slab's_highest_atom_but_H_ang": [2.32, 2.32, 2.28], "largest_move_of_a_slab_atom_but_H_ang": 0.08, "bader_charge_e": -0.04, "atoms'_Hirshfeld_moments_muB": [0.0, 0.0, 0.0], "moment_of_the_cell_muB": 0.0, "work_function_eV": 3.78, "binding_within_the_cluster_lifted_off_and_frozen_eV": 3.0, "binding_of_that_frozen_cluster_to_the_slab_eV": 4.21, "distance_to_its_periodic_image_ang": 6.6, "atoms_from_its_middle_ang": ["In 1.13 -1.96 0.01", "In 0.30 2.24 0.01", "In -1.43 -0.28 -0.03"], "nearest_slab_atoms_ang": ["N -1.41 -0.28 -2.38", "N 1.06 -1.94 -2.35", "N 0.23 2.20 -2.35", "Ti -1.89 1.81 -2.40", "Ti -1.05 -2.40 -2.40", "Ti 2.34 2.63 -2.42", "Ti -3.53 -0.70 -2.41", "Ti 3.18 -1.52 -2.42", "Ti 1.49 -4.03 -2.42", "Ti 0.70 0.14 -2.41", "Ti -0.18 4.30 -2.41"]}, "heaped": {"shape": "planar", "raised_atoms": 1, "distances_between_neighbours_ang": [2.89, 2.89, 3.2], "each_atom's_nearest_in_the_slab_ang": ["N 4.91", "N 2.29", "N 2.29"], "heights_over_the_clean_slab's_highest_atom_but_H_ang": [4.63, 2.23, 2.23], "largest_move_of_a_slab_atom_but_H_ang": 0.09, "bader_charge_e": -0.07, "atoms'_Hirshfeld_moments_muB": [0.0, 0.0, 0.0], "moment_of_the_cell_muB": 0.0, "work_function_eV": 3.47, "binding_within_the_cluster_lifted_off_and_frozen_eV": 3.13, "binding_of_that_frozen_cluster_to_the_slab_eV": 3.17, "distance_to_its_periodic_image_ang": 8.3, "atoms_from_its_middle_ang": ["In -0.01 -0.01 1.60", "In 1.33 -0.89 -0.80", "In -1.33 0.90 -0.80"], "nearest_slab_atoms_ang": ["N -1.23 0.82 -3.09", "N 1.23 -0.81 -3.08", "Ti -1.67 2.95 -3.14", "Ti 1.67 -2.94 -3.14", "Ti 3.37 -0.41 -3.14", "Ti -3.36 0.42 -3.14", "Ti 0.87 1.30 -3.13", "Ti -0.87 -1.29 -3.13"]}}, "lone_adatom": {"binding_against_the_free_atom_eV": {"r²SCAN+rVV10": 1.92, "RPBE": 1.12, "PBEsol": 1.87}, "in_r²SCAN+rVV10": {"each_atom's_nearest_in_the_slab_ang": ["N 2.28"], "heights_over_the_clean_slab's_highest_atom_but_H_ang": [2.22], "largest_move_of_a_slab_atom_but_H_ang": 0.06, "bader_charge_e": -0.04, "atoms'_Hirshfeld_moments_muB": [0.0], "moment_of_the_cell_muB": 0.0, "work_function_eV": 3.38}}, "free_atom's_unpaired_electrons": {"r²SCAN+rVV10": 1.0, "RPBE": 1.0, "PBEsol": 1.0}, "clean_slab_in_r²SCAN+rVV10": {"work_function_eV": 2.77}, "other_runs": "Those of the lone adatom, the clean slab and the other references are in this pair's record of two atoms, and each smaller cluster's in its own.", "notes_on_the_results": {"doubts": ["The program questioned the state or energy of the heaped cluster in RPBE (density_in_vacuum)."]}, "run_times": ["relaxations with a learned potential, and not DFT, 3 runs (107 atoms): 1 to 14 s each on one shared H100.", "search for a cluster's structures on the learned potential PET-MAD-S v1.6.0 (107 atoms): 223 s on 8 vCPUs (Intel Xeon).", "search for a cluster's structures on the learned potential PET-OMat-S v1.0.0 (107 atoms): 265 s on 8 vCPUs (Intel Xeon).", "r²SCAN+rVV10 points of a first look at a cluster, in the DFT code, 4 runs (107 atoms): 76 to 194 s each on 8 vCPUs (AMD EPYC, Intel Xeon).", "r²SCAN+rVV10 points of a first look at a cluster (first steps chosen on PET-MAD-S v1.6.0, corrected to them), in the DFT code, 2 runs (107 atoms): 97 to 203 s each on 8 vCPUs (AMD EPYC, Intel Xeon).", "r²SCAN+rVV10 points of a first look at a cluster (first steps chosen on PET-OMat-S v1.0.0, corrected to them), in the DFT code, 3 runs (107 atoms): 91 to 138 s each on 8 vCPUs (AMD EPYC).", "r²SCAN+rVV10 points that relax a cluster (first steps chosen on PET-OMat-S v1.0.0, corrected to them), in the DFT code, 2 runs (107 atoms): 93 to 101 s each on 8 vCPUs (AMD EPYC).", "r²SCAN+rVV10 points that relax a cluster, with the search for lower states (first steps chosen on PET-OMat-S v1.0.0, corrected to them), in the DFT code (107 atoms): 925 s on 32 vCPUs (Intel Xeon).", "r²SCAN+rVV10 points that relax a cluster, with the search for lower states (first steps chosen on PET-MAD-S v1.6.0, corrected to them), in the DFT code (107 atoms): 454 s on 32 vCPUs (AMD EPYC).", "r²SCAN+rVV10 points that relax a cluster, with the search for lower states, in the DFT code (107 atoms): 556 s on 32 vCPUs (Intel Xeon).", "RPBE points that relax a cluster, with the search for lower states (first steps chosen on PET-OMat-S v1.0.0, corrected to them), in the DFT code (107 atoms): 256 s on 32 vCPUs (AMD EPYC).", "PBEsol points that relax a cluster, with the search for lower states (first steps chosen on PET-OMat-S v1.0.0, corrected to them), in the DFT code (107 atoms): 198 s on 32 vCPUs (AMD EPYC).", "r²SCAN+rVV10 single points of a cluster lifted off its slab, with the search for lower states, in the DFT code, 2 runs (3 atoms): 66 to 505 s each on 8 vCPUs (AMD EPYC, Intel Xeon).", "RPBE points that relax a cluster, with the search for lower states, in the DFT code (107 atoms): 257 s on 32 vCPUs (AMD EPYC).", "PBEsol points that relax a cluster, with the search for lower states, in the DFT code (107 atoms): 357 s on 32 vCPUs (AMD EPYC)."]}